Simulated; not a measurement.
{"material": "F-43m CdTe(100) on Fm-3m MgO(100)", "family": "junctions of semiconductors and insulators", "design": {"substrate": "MgO", "film": "CdTe", "fit": 1}, "method": "One abrupt interface between two stoichiometric slabs in vacuum, at 0 K, with the film strained to the substrate. Indices are on the axes of each space group's standard setting. Each crystal was relaxed beforehand in r²SCAN+rVV10 in VASP. The learned potential PET-MAD ranked its faces and endings, and with D3 chose the arrangement, and but for magnetic metals and some other magnets set the film's thinning and inner displacements and each slab's far face, which DFT holds as they are. r²SCAN+rVV10 in our DFT code (PAW, 480 eV, dipole correction) relaxed up to 6 Å on each side of the interface, and the same atoms of each slab alone, for up to three pairs of endings. The values are those of the pair with the highest work of separation less the cost of its two cuts, which is the potential's less what the bare slabs gain in DFT. Band edges are those of the unstrained bulk crystals in HSE06, plus any spin–orbit shift from r²SCAN in VASP, lined up by the atoms' potentials in each slab's middle, and followed to the interface along any field there.", "check_against_measurements": {"summary": "The valence offsets were compared with published measurements on 103 pairs, whatever face was measured, and the conduction offsets on 40, many of them derived from measured gaps. They were 0.91 and 0.93 eV off (root mean square). Half of the valence offsets were within 0.38 eV, but 19 missed by over 1 eV, and the worst by 3.9 eV. Sorted afterwards, those with a face that is said to be made neutral by a partly filled plane, or with a warning of a field, did no better than predicting no change, and those with a gap of over 6 eV were about 1.2 eV off. The work and the dipole are unchecked. About a fifth of the library was added after this comparison: most of its magnets, ordered alloys and semimetals, every crystal of over 24 atoms, and those with Pr, Nd or a noble gas.", "properties": {"valence offset": {"bar": "missed, with a mean error in a change of 0.92 eV, against a bar of 0.35 and 1.76 for predicting no change", "least_change_taken_as_resolved": "0.95 eV"}, "conduction offset": {"bar": "missed, with a mean error in a change of 0.70 eV, against a bar of 0.35 and 1.42 for predicting no change", "least_change_taken_as_resolved": "0.95 eV"}}}, "known_limit": "Our DFT code often warns that a k-mesh, which is shifted off Γ, lacks the crystal's symmetry. For 107 bulk crystals with that warning, the HSE06 gaps were within 0.1 eV of VASP's. Its effect on the slabs is untested.", "warnings": ["Nothing tests how far the two crystals would react in time, or whether this interface could be grown. Other faces, endings or oxygen contents can give very different values."], "caution": "Some of these results are doubtful; see the notes after them.", "substrate": {"formula": "MgO", "space_group": "Fm-3m", "lattice_lengths_A": [4.185, 4.185, 4.185], "face": "(100)", "cells_in_the_ending": 1, "outer_planes_before_relaxing": "MgO, MgO at 2.1 Å", "on_the_relaxed_bare_face": "each element's outermost atom lies at a depth of 0.0 Å for O and 0.0 Å for Mg", "hse06_gap_eV": 6.69, "r2scan_rvv10_gap_without_spin_orbit_coupling_eV": 5.78, "spin_orbit_coupling_included": false, "bare_ionisation_energy_eV": 6.3, "bare_electron_affinity_eV": -0.39}, "film": {"formula": "CdTe", "space_group": "F-43m", "lattice_lengths_A": [6.527, 6.527, 6.527], "face": "(100)", "cells_in_the_ending": 2, "outer_planes_before_relaxing": "Cd, Te₂ at 1.6 Å", "on_the_relaxed_bare_face": "each element's outermost atom lies at a depth of 0.0 Å for Cd and 0.0 Å for Te", "note": "The lattice lengths are the unstrained crystal's, and the bare levels the strained film's.", "hse06_gap_eV": 1.29, "r2scan_rvv10_gap_without_spin_orbit_coupling_eV": 1.17, "spin_orbit_coupling_included": true, "bare_ionisation_energy_eV": 5.33, "bare_electron_affinity_eV": 4.03}, "fit": "2 cells of CdTe(100) on 5 of MgO(100), with [001] along [01-3], in 43.8 Å² and 118 atoms; the film is strained by +1.4% and +1.4% in the plane and −1.9% along its normal", "values": {"valence_offset_eV": 2.44, "conduction_offset_eV": -2.96, "work_of_separation_J_per_m2": 0.42, "shortest_distance_across_A": 2.38, "interface_dipole_eV": 1.47, "alignment": "straddling (type I), with the lower conduction edge in CdTe and the higher valence edge in CdTe"}, "standard_errors": {}, "definitions": {"valence_offset_eV": "The film's valence edge less the substrate's.", "conduction_offset_eV": "The film's conduction edge less the substrate's.", "work_of_separation_J_per_m2": "The energy to part the interface into two relaxed slabs, with the film still strained.", "shortest_distance_across_A": "The shortest distance between an atom of the substrate and one of the film.", "interface_dipole_eV": "How far joining raises the film's levels against the substrate's, from where a common vacuum level puts them."}, "search": ["the learned potential PET-MAD, with D3's dispersion, relaxed 32 placings of 2 pairs of endings, and has a work of separation of 0.47 J/m² for this one", "MgO ends, before relaxing and in one cell of its face, in MgO, MgO at 2.1 Å", "CdTe(100) is made neutral by a partly filled outer plane, and ends, before relaxing and in 2 cells of its face, in Cd, Te₂ at 1.6 Å"], "other_endings": ["in the same DFT with CdTe ending in Te, Cd₂ at 1.6 Å, which ranks 0.48 J/m² behind: valence offset +0.36 eV, conduction offset −5.04 eV, dipole +0.31 eV and work of separation 0.19 J/m², with a bare ionisation energy of 6.24 eV for CdTe and Te–O nearest across (its joined cell's furthest atom, of Cd, moved 0.64 Å)"], "bonding": "shortest distance across 2.38 Å (Cd–O, the film's atom first); contacts within 1.17 times their covalent radii and 0.7 Å of both atoms' shortest: Cd–O 2.3 per nm² at 2.38 Å", "structure": {"cell_A": [[2.959, 5.918, 0.0], [-5.918, 2.959, 0.0], [0.0, 0.0, 53.76]], "symbols": "Mg O Mg O Mg O Mg O Mg O Mg O Mg O Mg O Mg O Mg O Mg O Mg O Mg O Mg O Mg O Mg O Mg O Mg O Mg O Mg O Mg O Mg O Mg O Mg O Mg O Mg O Mg O Mg O Mg O Mg O Mg O Mg O Mg O Mg O Mg O Mg O Mg O Mg O Mg O Mg O Mg O Mg O Mg O Mg O Mg O Cd Te Te Cd Cd Te Te Cd Cd Te Te Cd Cd Te Te Cd Cd Te Te Cd Cd Te Te Cd Cd Te Te Cd", "substrate_atoms": 90, "positions_from_the_learned_potential_A": [[-2.96, 2.96, 7.29], [-1.48, 4.44, 7.28], [-1.48, 4.44, 9.38], [-2.96, 2.96, 9.4], [-0.0, 5.92, 11.48], [-1.48, 4.44, 11.49], [-1.48, 4.44, 13.58], [-2.96, 5.92, 13.58], [-2.96, 2.96, 15.67], [-1.48, 4.44, 15.67], [-1.48, 4.44, 17.76], [-0.0, 2.96, 17.76], [-2.96, 2.96, 19.86], [-1.48, 4.44, 19.84], [-1.48, 4.43, 21.94], [-2.96, 2.96, 21.93], [-2.96, 2.96, 24.08], [-1.48, 4.45, 23.98], [-2.96, 5.92, 7.29], [-1.48, 7.4, 7.28], [-1.48, 7.4, 9.38], [-2.96, 5.92, 9.4], [-2.96, 2.96, 11.48], [-1.48, 7.4, 11.49], [-1.48, 7.4, 13.58], [-2.96, 8.88, 13.58], [-2.96, 5.92, 15.67], [-1.48, 7.4, 15.67], [-1.48, 7.4, 17.76], [-0.0, 5.92, 17.76], [-2.96, 5.92, 19.86], [-1.48, 7.4, 19.84], [-1.48, 7.41, 21.94], [-2.97, 5.93, 21.92], [-2.93, 5.9, 24.01], [-1.47, 7.38, 23.98], [2.96, 5.92, 7.29], [-4.44, 4.44, 7.28], [-4.44, 4.44, 9.38], [2.96, 5.92, 9.4], [-2.96, 5.92, 11.48], [-4.44, 4.44, 11.49], [-4.44, 4.44, 13.58], [0.0, 2.96, 13.58], [0.0, 0.0, 15.67], [-4.44, 4.44, 15.67], [-4.44, 4.44, 17.76], [-2.96, 2.96, 17.76], [-5.92, 2.96, 19.86], [-4.44, 4.44, 19.84], [-4.44, 4.44, 21.97], [2.95, 5.92, 21.95], [-5.88, 2.97, 24.11], [-4.42, 4.46, 24.04], [-0.0, 2.96, 7.29], [1.48, 4.44, 7.28], [1.48, 4.44, 9.38], [-0.0, 2.96, 9.4], [2.96, 5.92, 11.48], [1.48, 4.44, 11.49], [1.48, 4.44, 13.58], [0.0, 5.92, 13.58], [0.0, 2.96, 15.67], [1.48, 4.44, 15.67], [1.48, 4.44, 17.76], [-2.96, 5.92, 17.76], [0.0, 2.96, 19.86], [1.48, 4.44, 19.84], [1.48, 4.44, 21.95], [0.01, 2.96, 21.95], [-0.03, 2.95, 24.11], [1.48, 4.44, 24.18], [-0.0, 5.92, 7.29], [-1.48, 1.48, 7.28], [-1.48, 1.48, 9.38], [-0.0, 5.92, 9.4], [-0.0, 2.96, 11.48], [-1.48, 1.48, 11.49], [-1.48, 1.48, 13.58], [-2.96, 2.96, 13.58], [0.0, 5.92, 15.67], [-1.48, 1.48, 15.67], [-1.48, 1.48, 17.76], [2.96, 5.92, 17.76], [0.0, 5.92, 19.86], [-1.48, 1.48, 19.84], [-1.47, 1.48, 21.97], [0.02, 5.91, 21.92], [-0.02, 5.94, 24.01], [-1.49, 1.46, 24.05], [-0.01, 1.51, 46.48], [-0.85, 4.01, 46.47], [-2.14, 7.89, 46.48], [-2.98, 2.99, 44.83], [1.47, 4.46, 44.83], [-3.73, 5.2, 43.22], [0.73, 6.69, 43.22], [-0.02, 1.51, 41.63], [-1.5, 5.95, 41.63], [-0.76, 3.73, 40.03], [-2.24, 8.17, 40.03], [-2.98, 2.99, 38.43], [1.46, 4.47, 38.43], [-3.72, 5.21, 36.83], [0.72, 6.69, 36.83], [-0.02, 1.51, 35.23], [-1.5, 5.95, 35.23], [-0.76, 3.73, 33.62], [-2.24, 8.17, 33.62], [-2.98, 2.99, 32.02], [1.46, 4.47, 32.02], [-3.68, 5.24, 30.41], [0.68, 6.66, 30.42], [-0.02, 1.5, 28.94], [-1.5, 5.95, 28.76], [-1.0, 3.56, 27.2], [-1.99, 8.34, 27.2], [1.47, 4.45, 26.7]], "relaxed_positions_A": [[-2.96, 2.96, 7.29], [-1.48, 4.44, 7.28], [-1.48, 4.44, 9.38], [-2.96, 2.96, 9.4], [-0.0, 5.92, 11.48], [-1.48, 4.44, 11.49], [-1.48, 4.44, 13.58], [-2.96, 5.92, 13.58], [-2.96, 2.96, 15.67], [-1.48, 4.44, 15.67], [-1.48, 4.44, 17.76], [0.0, 2.96, 17.76], [-2.96, 2.96, 19.86], [-1.48, 4.44, 19.86], [-1.48, 4.43, 21.96], [-2.96, 2.96, 21.96], [-2.96, 2.96, 24.09], [-1.48, 4.45, 24.02], [-2.96, 5.92, 7.29], [-1.48, 7.4, 7.28], [-1.48, 7.4, 9.38], [-2.96, 5.92, 9.4], [-2.96, 2.96, 11.48], [-1.48, 7.4, 11.49], [-1.48, 7.4, 13.58], [-2.96, 8.88, 13.58], [-2.96, 5.92, 15.67], [-1.48, 7.4, 15.67], [-1.48, 7.4, 17.76], [0.0, 5.92, 17.76], [-2.96, 5.92, 19.86], [-1.48, 7.4, 19.86], [-1.48, 7.41, 21.96], [-2.97, 5.93, 21.95], [-2.93, 5.89, 24.02], [-1.48, 7.39, 24.02], [2.96, 5.92, 7.29], [-4.44, 4.44, 7.28], [-4.44, 4.44, 9.38], [2.96, 5.92, 9.4], [-2.96, 5.92, 11.48], [-4.44, 4.44, 11.49], [-4.44, 4.44, 13.58], [0.0, 2.96, 13.58], [0.0, 0.0, 15.67], [-4.44, 4.44, 15.67], [-4.44, 4.44, 17.76], [-2.96, 2.96, 17.76], [-5.92, 2.96, 19.86], [-4.44, 4.44, 19.86], [-4.44, 4.44, 21.97], [2.95, 5.91, 21.98], [-5.88, 2.98, 24.09], [-4.43, 4.46, 24.08], [-0.0, 2.96, 7.29], [1.48, 4.44, 7.28], [1.48, 4.44, 9.38], [-0.0, 2.96, 9.4], [2.96, 5.92, 11.48], [1.48, 4.44, 11.49], [1.48, 4.44, 13.58], [0.0, 5.92, 13.58], [0.0, 2.96, 15.67], [1.48, 4.44, 15.67], [1.48, 4.44, 17.76], [-2.96, 5.92, 17.76], [0.0, 2.96, 19.86], [1.48, 4.44, 19.86], [1.48, 4.44, 21.94], [0.01, 2.96, 21.97], [-0.04, 2.94, 24.09], [1.48, 4.44, 24.25], [-0.0, 5.92, 7.29], [-1.48, 1.48, 7.28], [-1.48, 1.48, 9.38], [-0.0, 5.92, 9.4], [-0.0, 2.96, 11.48], [-1.48, 1.48, 11.49], [-1.48, 1.48, 13.58], [-2.96, 2.96, 13.58], [0.0, 5.92, 15.67], [-1.48, 1.48, 15.67], [-1.48, 1.48, 17.76], [2.96, 5.92, 17.76], [0.0, 5.92, 19.86], [-1.48, 1.48, 19.86], [-1.48, 1.48, 21.97], [0.01, 5.91, 21.95], [-0.03, 5.94, 24.02], [-1.49, 1.46, 24.08], [-0.0, 1.5, 46.59], [-0.84, 3.99, 46.57], [-2.13, 7.88, 46.59], [-2.97, 2.97, 44.94], [1.48, 4.45, 44.94], [-3.72, 5.19, 43.32], [0.74, 6.67, 43.32], [-0.01, 1.5, 41.73], [-1.49, 5.94, 41.73], [-0.75, 3.72, 40.13], [-2.23, 8.15, 40.13], [-2.97, 2.98, 38.53], [1.47, 4.46, 38.53], [-3.71, 5.2, 36.93], [0.73, 6.68, 36.93], [-0.01, 1.5, 35.33], [-1.49, 5.94, 35.33], [-0.75, 3.72, 33.73], [-2.23, 8.15, 33.73], [-2.97, 2.98, 32.13], [1.47, 4.46, 32.13], [-3.69, 5.21, 30.54], [0.71, 6.66, 30.54], [-0.01, 1.5, 28.99], [-1.49, 5.93, 28.9], [-0.99, 3.59, 27.32], [-1.99, 8.28, 27.32], [1.47, 4.45, 26.62]], "largest_force_eV_per_A": 0.076}, "notes_on_the_results": {"warnings": ["CdTe's bare levels, and so the dipole, are those of its partly filled plane, and may be far from a real surface's. So may the line-up, where the crystals hardly bond.", "Alone, the slab of CdTe has rearranged, moving an atom of Cd by 1.5 Å. Its bare levels are that slab's, and the work is measured against it."]}, "run_times": ["structure search with the learned potential PET-MAD and D3 (118 atoms): 169 s on 16 vCPUs (Intel Xeon).", "r²SCAN+rVV10 potentials and edges of a bulk crystal in our DFT code, 2 runs (2 atoms): 4 to 6 s each on 16 vCPUs (AMD EPYC, Intel Xeon).", "HSE06 band edges of a bulk crystal in our DFT code, 2 runs (2 atoms): 4 to 9 s each on 16 vCPUs (AMD EPYC).", "r²SCAN+rVV10 relaxation of a slab in our DFT code, 5 runs (28 to 118 atoms): 37 to 1,286 s each on 16 vCPUs (AMD EPYC, Intel Xeon).", "r²SCAN+rVV10 single point of a slab in our DFT code, 5 runs (28 to 118 atoms): 30 to 224 s each on 16 vCPUs (AMD EPYC, Intel Xeon)."]}